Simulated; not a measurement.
{"property": "nucleation of a metal on a surface: a small cluster, flat against heaped", "metal": "Pt", "atoms": 6, "substrate": "monolayer MoSe₂", "series": ["Pt clusters on monolayer MoSe₂, by the number of atoms", "Clusters of 6 atoms on monolayer MoSe₂, by the metal", "Clusters of 6 Pt atoms, by the substrate"], "slab": "It's one free-standing layer. Its cell has 48 atoms.", "method": "Plane-wave PAW DFT, with a dipole correction, a 2×2 k-mesh and 0.03 eV of Gaussian smearing, from which the energies are extrapolated to none. r²SCAN+rVV10 (cutoff 570 eV) chose the structures. PBEsol (420 eV) and rev-vdW-DF2 (420 eV) relaxed those again wherever they give a value, with no wider search. Each of these has its own lattice constant. HSE06+D3(BJ) (420 eV) gives single points on r²SCAN+rVV10's structures. In the DFT code each final energy had a search for lower electronic states with collinear spins, which doesn't try every magnetic order. There is no spin–orbit, zero-point or thermal term, and no vibrations were calculated. The free atom is in each method's lowest state, which needn't be the real atom's.", "search": "The learned potentials PET-MAD-S v1.6.0 and PET-OMat-S v1.0.0 (with D3) and a third one relaxed 510 random, grown and altered starts, and any that split or came within 4.3 Å of its periodic image was dropped. r²SCAN+rVV10 at 450 eV on a 1×1 k-mesh shifted off Γ began to relax 22 of their low structures, and went on with 8, of which 3 had the full settings. A potential also chose some of the relaxations' steps, but every structure here ends on DFT's own forces (at most 0.06 eV/Å, or 0.08 in the other relaxed methods).", "definitions": "A cluster is heaped if an atom sits on top of others, or stands over 1.2 Å above one and clearly further from the slab, so an upright one counts. Any other is called flat, and can be tilted, puckered or even three-dimensional. Either may be a saddle. One under which a bond of the slab has parted counts apart, as reacted. Reactions, alloying and defects weren't searched for. But for their difference, the energies are of the lower of flat and heaped, and a positive binding is a gain.", "known_errors": "This method missed our own marks against measurements. In r²SCAN+rVV10, dimers' binding on metals had a median error of 47% (0.09 eV; always guessing the measured median gives 34%), too strong in 6 of 14, with the right sign in 10 of 11 changes over 0.1 eV. Lone atoms' binding, nearly all on metals, had a median error of 26% (0.53 eV; always guessing the measured median gives 15%), too strong in 21 of 26, with the right sign in 48 of 62 changes over 0.1 eV. Whether the flat cluster of six is the lower gave the observed wetting in 50 of 59 pairs, and wrongly said 'wets' in 9 and 'does not wet' in 0, while guessing that metals alone are wetted gets 50. No nitride, silica or passivated face was among these. A search of twice the effort from another seed, on 25 random pairs of this sort, ended over 0.1 eV lower for 8 of 129 structures and as much higher for 1 (by at most 1.2 eV, or 11% of that one's binding against free atoms). It found 6 forms that the first hadn't, and missed 3. With a denser mesh (and a metal one layer thicker) or a wider sheet, the binding per atom of 12 clusters of four against free atoms moved by at most 0.09 eV (2%). Heaped less flat moved by at most 0.11 eV (10% of its mean size), but for one case whose new search missed the lowest heap, by 2.0 eV.", "doubts": ["Some of these results are doubtful; see the notes after them."], "energies_eV": {"heaped less flat, for the whole cluster (positive if flat is lower)": {"r²SCAN+rVV10": -1.2, "PBEsol": -1.05, "rev-vdW-DF2": -1.01, "HSE06+D3(BJ)": -1.08}, "binding per atom, against lone adatoms": {"r²SCAN+rVV10": 1.09, "PBEsol": 0.93, "rev-vdW-DF2": 1.04, "HSE06+D3(BJ)": 0.79}, "binding of the last atom, against a lone adatom": {"r²SCAN+rVV10": 1.73, "PBEsol": 1.52, "rev-vdW-DF2": 1.6}, "energy per atom over the bulk metal": {"r²SCAN+rVV10": 2.05, "PBEsol": 2.05, "rev-vdW-DF2": 1.92}, "binding per atom, against free atoms": {"r²SCAN+rVV10": 4.06, "PBEsol": 4.37, "rev-vdW-DF2": 3.98, "HSE06+D3(BJ)": 3.74}, "binding against two clusters, of 4 and 2 atoms": {"r²SCAN+rVV10": 2.66, "PBEsol": 2.57, "rev-vdW-DF2": 2.54, "HSE06+D3(BJ)": 1.95}, "binding against two clusters, of 3 and 3 atoms": {"r²SCAN+rVV10": 3.14, "PBEsol": 2.67, "rev-vdW-DF2": 2.76}}, "agreement_on_the_sign": {"heaped less flat, for the whole cluster (positive if flat is lower)": "all 4 methods agree", "binding per atom, against lone adatoms": "all 4 methods agree"}, "structures_in_r²SCAN+rVV10": {"surface_cell_ang": [[13.22, 0.0], [6.61, 11.44]], "flat": {"shape": "planar", "raised_atoms": 0, "distances_between_neighbours_ang": [2.49, 2.52, 2.52, 2.53, 2.54, 2.55, 2.56, 2.56, 3.29], "each_atom's_nearest_in_the_slab_ang": ["Se 2.37", "Se 2.46", "Se 2.49", "Se 3.02", "Se 2.37", "Se 2.39"], "heights_over_the_clean_slab's_highest_atom_but_H_ang": [2.25, 2.14, 2.1, 2.82, 2.28, 2.34], "largest_move_of_a_slab_atom_but_H_ang": 0.09, "bader_charge_e": -0.33, "atoms'_Hirshfeld_moments_muB": [0.5, 0.1, 0.1, 0.0, -0.2, -0.4], "moment_of_the_cell_muB": 0.0, "highest_filled_and_lowest_empty_level_on_the_mesh_from_the_vacuum_eV": [-5.37, -5.04], "binding_within_the_cluster_lifted_off_and_frozen_eV": 19.09, "binding_of_that_frozen_cluster_to_the_slab_eV": 4.05, "distance_to_its_periodic_image_ang": 8.5, "atoms_from_its_middle_ang": ["Pt 2.69 0.02 -0.07", "Pt 0.78 -1.63 -0.19", "Pt 0.76 1.66 -0.22", "Pt -1.03 -0.02 0.50", "Pt -1.60 2.42 -0.04", "Pt -1.59 -2.46 0.02"], "nearest_slab_atoms_ang": ["Se -1.90 2.95 -2.33", "Se 3.11 0.08 -2.40", "Se -1.91 -2.76 -2.33", "Se 1.43 -2.71 -2.29", "Se 1.43 2.88 -2.29", "Se -0.23 0.09 -2.42"]}, "heaped": {"shape": "three-dimensional", "raised_atoms": 2, "distances_between_neighbours_ang": [2.49, 2.49, 2.5, 2.55, 2.55, 2.57, 2.58, 2.7, 2.78, 2.83, 2.99], "each_atom's_nearest_in_the_slab_ang": ["Se 2.37", "Se 4.75", "Se 4.71", "Se 2.39", "Se 2.31", "Se 2.31"], "heights_over_the_clean_slab's_highest_atom_but_H_ang": [2.29, 4.43, 4.38, 2.31, 2.2, 2.23], "largest_move_of_a_slab_atom_but_H_ang": 0.09, "bader_charge_e": -0.29, "atoms'_Hirshfeld_moments_muB": [0.2, 0.3, 0.5, 0.4, 0.1, 0.3], "moment_of_the_cell_muB": 2.0, "highest_filled_and_lowest_empty_level_on_the_mesh_from_the_vacuum_eV": [-4.98, -4.53], "binding_within_the_cluster_lifted_off_and_frozen_eV": 18.94, "binding_of_that_frozen_cluster_to_the_slab_eV": 5.4, "distance_to_its_periodic_image_ang": 9.5, "atoms_from_its_middle_ang": ["Pt 0.02 -2.15 -0.68", "Pt -0.84 -1.21 1.45", "Pt 0.52 0.89 1.41", "Pt 0.19 2.33 -0.66", "Pt 1.46 0.13 -0.77", "Pt -1.36 0.02 -0.74"], "nearest_slab_atoms_ang": ["Se 1.86 0.11 -3.05", "Se -1.54 0.16 -3.04", "Se 0.18 -2.72 -2.97", "Se 0.15 3.00 -2.96"]}}, "states_in_HSE06+D3(BJ)": {"flat": {"moment_of_the_cell_muB": 0.0, "highest_filled_and_lowest_empty_level_on_the_mesh_from_the_vacuum_eV": [-5.51, -4.68]}, "heaped": {"moment_of_the_cell_muB": 2.0, "highest_filled_and_lowest_empty_level_on_the_mesh_from_the_vacuum_eV": [-5.08, -4.15]}, "clean slab": {"band_edges_from_the_vacuum_on_a_3x3_mesh_through_Gamma_eV": [-5.72, -3.81]}, "D3's_part_of_heaped_less_flat_which_can_jump_with_coordination_eV": 0.57}, "lone_adatom": {"binding_against_the_free_atom_eV": {"r²SCAN+rVV10": 2.97, "PBEsol": 3.43, "rev-vdW-DF2": 2.94, "HSE06+D3(BJ)": 2.95}, "in_r²SCAN+rVV10": {"each_atom's_nearest_in_the_slab_ang": ["Se 2.39, Se 2.39, Se 2.39"], "heights_over_the_clean_slab's_highest_atom_but_H_ang": [1.21], "largest_move_of_a_slab_atom_but_H_ang": 0.21, "bader_charge_e": -0.13, "atoms'_Hirshfeld_moments_muB": [0.0], "moment_of_the_cell_muB": 0.0, "highest_filled_and_lowest_empty_level_on_the_mesh_from_the_vacuum_eV": [-5.43, -3.89]}}, "free_atom's_unpaired_electrons": {"r²SCAN+rVV10": 2.0, "PBEsol": 2.0, "rev-vdW-DF2": 2.0, "HSE06+D3(BJ)": 2.0}, "bulk_metal_cohesive_energy_eV": {"r²SCAN+rVV10": 6.11, "PBEsol": 6.41, "rev-vdW-DF2": 5.9}, "clean_slab_in_r²SCAN+rVV10": {"band_edges_from_the_vacuum_on_a_3x3_mesh_through_Gamma_eV": [-5.58, -4.01]}, "other_runs": "Those of the lone adatom, the clean slab and the other references are in this pair's record of two atoms, and each smaller cluster's in its own.", "notes_on_the_results": {"doubts": ["The program questioned the state or energy of the flat cluster of 5 in PBEsol (unconfirmed_state), the flat cluster of 5 in rev-vdW-DF2 (unconfirmed_state), the heaped cluster in PBEsol (unconfirmed_state), the heaped cluster in HSE06+D3(BJ) (unconfirmed_state), the free atom in PBEsol (fractionally_occupied_shell) and the free atom in rev-vdW-DF2 (fractionally_occupied_shell)."]}, "run_times": ["relaxations with a learned potential, and not DFT, 5 runs (54 atoms): 1 to 20 s each on one shared H100.", "search for a cluster's structures on the learned potential PET-MAD-S v1.6.0 (54 atoms): 361 s on 8 vCPUs (AMD EPYC).", "search for a cluster's structures on the learned potential PET-OMat-S v1.0.0 (54 atoms): 350 s on 8 vCPUs (AMD EPYC).", "r²SCAN+rVV10 points of a first look at a cluster, in the DFT code, 7 runs (54 atoms): 140 to 278 s each on 8 vCPUs (AMD EPYC, AMD EPYC 9755, Intel Xeon).", "r²SCAN+rVV10 points of a first look at a cluster (first steps chosen on PET-OMat-S v1.0.0, corrected to them), in the DFT code, 8 runs (54 atoms): 137 to 401 s each on 8 vCPUs (AMD EPYC, AMD EPYC 9755, Intel Xeon).", "r²SCAN+rVV10 points of a first look at a cluster (first steps chosen on PET-MAD-S v1.6.0, corrected to them), in the DFT code, 7 runs (54 atoms): 132 to 544 s each on 8 vCPUs (AMD EPYC, AMD EPYC 9755, Intel Xeon).", "r²SCAN+rVV10 points that relax a cluster (first steps chosen on PET-MAD-S v1.6.0, corrected to them), in the DFT code, 3 runs (54 atoms): 76 to 334 s each on 8 vCPUs (AMD EPYC, Intel Xeon).", "r²SCAN+rVV10 points that relax a cluster (first steps chosen on PET-OMat-S v1.0.0, corrected to them), in the DFT code, 2 runs (54 atoms): 764 to 2,562 s each on 8 vCPUs (Intel Xeon).", "r²SCAN+rVV10 points that relax a cluster, in the DFT code, 3 runs (54 atoms): 194 to 949 s each on 8 vCPUs (Intel Xeon).", "r²SCAN+rVV10 points that relax a cluster, with the search for lower states, in the DFT code, 2 runs (54 atoms): 696 to 944 s each on 16 vCPUs (AMD EPYC).", "r²SCAN+rVV10 points that relax a cluster, with the search for lower states (first steps chosen on PET-MAD-S v1.6.0, corrected to them), in the DFT code (54 atoms): 3,994 s on 16 vCPUs (Intel Xeon).", "PBEsol points that relax a cluster, with the search for lower states (first steps chosen on PET-MAD-S v1.6.0, corrected to them), in the DFT code (54 atoms): 196 s on 16 vCPUs (AMD EPYC).", "rev-vdW-DF2 points that relax a cluster, with the search for lower states (first steps chosen on PET-MAD-S v1.6.0, corrected to them), in the DFT code (54 atoms): 518 s on 16 vCPUs (Intel Xeon).", "HSE06+D3(BJ) single point of a cluster on its slab, with the search for lower states, in the DFT code, 2 runs (54 atoms): 122 to 167 s each on one H100.", "r²SCAN+rVV10 single points of a cluster lifted off its slab, with the search for lower states, in the DFT code, 2 runs (6 atoms): 397 to 635 s each on 8 vCPUs (AMD EPYC 9755, Intel Xeon).", "PBEsol points that relax a cluster, with the search for lower states, in the DFT code (54 atoms): 792 s on 16 vCPUs (Intel Xeon).", "rev-vdW-DF2 points that relax a cluster, with the search for lower states, in the DFT code (54 atoms): 362 s on 16 vCPUs (AMD EPYC)."]}